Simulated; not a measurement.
{"material": "P-4m2 AlGaAs₂(100) [zincblende (110)] on Pnma P₂O₅(100)", "family": "junctions of semiconductors and insulators", "design": {"substrate": "P2O5", "film": "AlGaAs2", "fit": 1}, "method": "One abrupt interface between two stoichiometric slabs in vacuum, at 0 K, with the film strained to the substrate. Indices are on the axes of each space group's standard setting. Each crystal was relaxed beforehand in r²SCAN+rVV10 in VASP. The learned potential PET-MAD ranked its faces and endings, and with D3 chose the arrangement, and but for magnetic metals and some other magnets set the film's thinning and inner displacements and each slab's far face, which DFT holds as they are. r²SCAN+rVV10 in our DFT code (PAW, 480 eV, dipole correction) relaxed up to 6 Å on each side of the interface, and the same atoms of each slab alone, for up to three pairs of endings. The values are those of the pair with the highest work of separation less the cost of its two cuts, which is the potential's less what the bare slabs gain in DFT. Band edges are those of the unstrained bulk crystals in HSE06, plus any spin–orbit shift from r²SCAN in VASP, lined up by the atoms' potentials in each slab's middle, and followed to the interface along any field there.", "check_against_measurements": {"summary": "The valence offsets were compared with published measurements on 103 pairs, whatever face was measured, and the conduction offsets on 40, many of them derived from measured gaps. They were 0.91 and 0.93 eV off (root mean square). Half of the valence offsets were within 0.38 eV, but 19 missed by over 1 eV, and the worst by 3.9 eV. Sorted afterwards, those with a face that is said to be made neutral by a partly filled plane, or with a warning of a field, did no better than predicting no change, and those with a gap of over 6 eV were about 1.2 eV off. The work and the dipole are unchecked. About a fifth of the library was added after this comparison: most of its magnets, ordered alloys and semimetals, every crystal of over 24 atoms, and those with Pr, Nd or a noble gas.", "properties": {"valence offset": {"bar": "missed, with a mean error in a change of 0.92 eV, against a bar of 0.35 and 1.76 for predicting no change", "least_change_taken_as_resolved": "0.95 eV"}, "conduction offset": {"bar": "missed, with a mean error in a change of 0.70 eV, against a bar of 0.35 and 1.42 for predicting no change", "least_change_taken_as_resolved": "0.95 eV"}}}, "warnings": ["Under this face, AlGaAs₂'s ordered cell has planes with unlike shares of Ga and Al, where a random alloy's are alike. So its bare levels and the values belong to this ordering and ending, and needn't be the alloy's.", "Only those faces of P₂O₅ that have small cells were tried, so it may have one of lower energy.", "AlGaAs₂ is a small ordered cell, which stands for a crystal whose mixed atoms are usually disordered. Its gap and band edges may differ from a random one's by a few tenths of an eV.", "Nothing tests how far the two crystals would react in time, or whether this interface could be grown. Other faces, endings or oxygen contents can give very different values."], "substrate": {"formula": "P2O5", "space_group": "Pnma", "lattice_lengths_A": [9.046, 4.888, 7.095], "face": "(100)", "cells_in_the_ending": 1, "outer_planes_before_relaxing": "O, P at 1.4 Å, O₃ at 1.7 Å, PO at 2.6 Å", "on_the_relaxed_bare_face": "each element's outermost atom lies at a depth of 0.0 Å for O and 1.3 Å for P", "hse06_gap_eV": 7.61, "r2scan_rvv10_gap_without_spin_orbit_coupling_eV": 6.35, "spin_orbit_coupling_included": false, "bare_ionisation_energy_eV": 10.93, "bare_electron_affinity_eV": 3.32}, "film": {"formula": "AlGaAs2", "space_group": "P-4m2", "lattice_lengths_A": [3.996, 3.996, 5.672], "face": "(100)", "cells_in_the_ending": 1, "outer_planes_before_relaxing": "AlAs, GaAs at 2.0 Å", "on_the_relaxed_bare_face": "each element's outermost atom lies at a depth of 0.0 Å for As, 0.7 Å for Al and 2.1 Å for Ga", "note": "The lattice lengths are the unstrained crystal's, and the bare levels the strained film's.", "hse06_gap_eV": 1.75, "r2scan_rvv10_gap_without_spin_orbit_coupling_eV": 1.46, "spin_orbit_coupling_included": true, "bare_ionisation_energy_eV": 5.45, "bare_electron_affinity_eV": 3.7}, "fit": "3 cells of AlGaAs₂(100) on 2 of P₂O₅(100), with [011] along [001], in 69.4 Å² and 184 atoms; the film is strained by +2.3% and −0.3% in the plane and −0.5% along its normal", "values": {"valence_offset_eV": 4.26, "conduction_offset_eV": -1.6, "work_of_separation_J_per_m2": 0.36, "shortest_distance_across_A": 1.83, "interface_dipole_eV": -1.22, "alignment": "straddling (type I), with the lower conduction edge in AlGaAs₂ and the higher valence edge in AlGaAs₂"}, "standard_errors": {}, "definitions": {"valence_offset_eV": "The film's valence edge less the substrate's.", "conduction_offset_eV": "The film's conduction edge less the substrate's.", "work_of_separation_J_per_m2": "The energy to part the interface into two relaxed slabs, with the film still strained.", "shortest_distance_across_A": "The shortest distance between an atom of the substrate and one of the film.", "interface_dipole_eV": "How far joining raises the film's levels against the substrate's, from where a common vacuum level puts them."}, "search": ["the learned potential PET-MAD, with D3's dispersion, relaxed 32 placings of 2 pairs of endings, and has a work of separation of 0.48 J/m² for this one", "P₂O₅ ends, before relaxing and in one cell of its face, in O, P at 1.4 Å, O₃ at 1.7 Å, PO at 2.6 Å", "AlGaAs₂ ends, before relaxing and in one cell of its face, in AlAs, GaAs at 2.0 Å", "AlGaAs₂'s indices are on its ordered cell's axes, and its (100) is the (110) face of its parent zincblende"], "other_endings": ["in the same DFT with AlGaAs₂ ending in GaAs, AlAs at 2.0 Å, which ranks 0.18 J/m² behind: valence offset +5.59 eV, conduction offset −0.26 eV, dipole +0.20 eV and work of separation 0.18 J/m², with a bare ionisation energy of 5.53 eV for AlGaAs₂ and Ga–O nearest across (its joined cell's furthest atom, of Ga, moved 0.64 Å)"], "bonding": "shortest distance across 1.83 Å (Al–O, the film's atom first); contacts within 1.17 times their covalent radii and 0.7 Å of both atoms' shortest: Al–O 2.9 per nm² at 1.83–1.90 Å, As–P 1.4 per nm² at 2.47 Å", "structure": {"cell_A": [[0.0, 7.095, 0.0], [-9.775, 0.0, 0.0], [0.0, 0.0, 56.0]], "symbols": "O P O O O O P P O O O O P O O P O O O O P P O O O O P O O P O O O O P P O O O O P O O P O O O O P P O O O O P O O P O O O O P P O O O O P O O P O O O O P P O O O O P O O P O O O O P P O O O O P O O P O O O O P P O O O O P O Ga As Al As Ga As Al As Ga As Al As Ga As Al As Ga As Al As Ga As Al As Ga As Al As Ga As Al As Ga As Al As Ga As Al As Ga As Al As Ga As Al As Ga As Al As Ga As Al As Ga As Al As Ga As Al As Ga As Al As Ga As Al As", "substrate_atoms": 112, "positions_from_the_learned_potential_A": [[-1.24, 6.56, 6.63], [-1.22, 5.93, 7.92], [-9.77, 4.97, 8.2], [-2.44, 4.96, 8.22], [-1.22, 2.23, 8.33], [-1.22, 6.87, 9.21], [-3.66, 4.91, 9.21], [-1.22, 1.34, 9.46], [-3.67, 3.37, 9.56], [-3.67, 5.88, 10.29], [-4.88, 1.43, 10.46], [-2.45, 1.43, 10.45], [-3.67, 2.37, 10.77], [-1.22, 4.16, 11.12], [-3.67, 2.89, 12.13], [-1.22, 4.65, 12.49], [-0.01, 5.58, 12.84], [-2.44, 5.58, 12.84], [-1.22, 1.13, 12.92], [-1.22, 3.62, 13.67], [-3.67, 5.63, 13.82], [-1.22, 2.08, 14.0], [-3.67, 0.07, 14.15], [-3.67, 4.67, 14.9], [-4.88, 2.03, 14.98], [-2.45, 2.03, 14.98], [-3.67, 1.11, 15.32], [-1.22, 6.48, 15.65], [-3.67, 0.62, 16.69], [-1.22, 5.99, 17.02], [-0.01, 5.06, 17.36], [-2.44, 5.06, 17.36], [-1.22, 2.42, 17.45], [-1.22, 7.03, 18.19], [-3.67, 5.02, 18.34], [-1.22, 1.47, 18.53], [-3.67, 3.48, 18.68], [-3.67, 5.97, 19.42], [-4.88, 1.51, 19.51], [-2.45, 1.51, 19.51], [-3.67, 2.44, 19.84], [-1.34, 4.07, 20.33], [-3.7, 2.91, 21.23], [-1.25, 4.62, 21.67], [-0.0, 5.54, 21.86], [-2.4, 5.64, 22.1], [-1.3, 1.13, 22.2], [-1.19, 3.63, 22.93], [-3.67, 5.6, 23.03], [-1.21, 2.1, 23.27], [-3.64, 7.07, 23.69], [-3.71, 4.55, 24.02], [-4.81, 2.16, 23.85], [-2.38, 2.02, 24.36], [-3.75, 1.28, 24.54], [-4.11, 1.18, 25.97], [-6.12, 6.56, 6.63], [-6.11, 5.93, 7.92], [-4.88, 4.97, 8.2], [-7.32, 4.96, 8.22], [-6.11, 2.23, 8.33], [-6.11, 6.87, 9.21], [-8.55, 4.91, 9.21], [-6.11, 1.34, 9.46], [-8.56, 3.37, 9.56], [-8.56, 5.88, 10.29], [-9.77, 1.43, 10.46], [-7.34, 1.43, 10.45], [-8.55, 2.37, 10.77], [-6.11, 4.16, 11.12], [-8.55, 2.89, 12.13], [-6.11, 4.65, 12.49], [-4.89, 5.58, 12.84], [-7.32, 5.58, 12.84], [-6.11, 1.13, 12.92], [-6.11, 3.62, 13.67], [-8.55, 5.63, 13.82], [-6.11, 2.08, 14.0], [-8.55, 0.07, 14.15], [-8.55, 4.67, 14.9], [-9.77, 2.03, 14.98], [-7.34, 2.03, 14.98], [-8.55, 1.11, 15.32], [-6.11, 6.48, 15.65], [-8.55, 0.62, 16.69], [-6.11, 5.99, 17.02], [-4.89, 5.06, 17.36], [-7.32, 5.06, 17.36], [-6.11, 2.42, 17.45], [-6.11, 7.03, 18.19], [-8.55, 5.02, 18.34], [-6.11, 1.47, 18.53], [-8.55, 3.48, 18.68], [-8.55, 5.97, 19.42], [-9.77, 1.51, 19.51], [-7.34, 1.51, 19.51], [-8.55, 2.44, 19.83], [-5.97, 4.3, 20.11], [-8.54, 2.93, 21.22], [-6.04, 4.77, 21.48], [-4.87, 5.71, 22.02], [-7.29, 5.66, 21.78], [-6.1, 1.13, 21.91], [-6.15, 3.68, 22.62], [-8.51, 5.68, 22.77], [-6.08, 2.16, 22.91], [-8.57, 0.17, 22.97], [-8.44, 4.85, 23.95], [-9.72, 1.95, 24.25], [-7.27, 2.06, 23.98], [-8.43, 1.05, 24.25], [-8.19, 0.21, 25.43], [-1.81, 1.5, 48.69], [-0.86, 3.63, 49.37], [-1.56, 4.7, 47.26], [-0.75, 7.04, 47.15], [-1.57, 1.17, 45.16], [-0.78, 3.53, 45.2], [-1.56, 4.71, 43.19], [-0.75, 7.05, 43.19], [-1.57, 1.15, 41.2], [-0.77, 3.5, 41.2], [-1.56, 4.71, 39.22], [-0.75, 7.05, 39.22], [-1.57, 1.15, 37.23], [-0.77, 3.5, 37.23], [-1.56, 4.71, 35.24], [-0.75, 7.05, 35.24], [-1.57, 1.15, 33.25], [-0.77, 3.5, 33.25], [-1.58, 4.7, 31.26], [-0.75, 7.04, 31.29], [-1.6, 1.12, 29.29], [-0.72, 3.47, 29.32], [-1.84, 4.99, 27.8], [-0.97, 0.06, 27.22], [-5.06, 6.23, 48.69], [-4.12, 1.27, 49.37], [-4.82, 2.33, 47.26], [-4.01, 4.68, 47.15], [-4.83, 5.9, 45.16], [-4.04, 1.17, 45.2], [-4.82, 2.34, 43.19], [-4.01, 4.69, 43.19], [-4.83, 5.88, 41.2], [-4.03, 1.14, 41.2], [-4.82, 2.34, 39.22], [-4.01, 4.69, 39.22], [-4.83, 5.88, 37.23], [-4.03, 1.14, 37.23], [-4.82, 2.34, 35.24], [-4.01, 4.69, 35.24], [-4.83, 5.88, 33.25], [-4.03, 1.14, 33.25], [-4.84, 2.33, 31.26], [-4.04, 4.67, 31.27], [-4.85, 5.79, 29.18], [-4.04, 1.05, 29.34], [-4.82, 2.31, 27.41], [-4.1, 4.65, 27.14], [-8.32, 3.86, 48.69], [-7.38, 6.0, 49.37], [-8.07, 7.06, 47.26], [-7.27, 2.31, 47.15], [-8.09, 3.54, 45.16], [-7.29, 5.9, 45.2], [-8.08, 7.07, 43.19], [-7.27, 2.32, 43.19], [-8.09, 3.52, 41.2], [-7.29, 5.87, 41.2], [-8.08, 7.07, 39.22], [-7.27, 2.32, 39.22], [-8.09, 3.52, 37.23], [-7.29, 5.87, 37.23], [-8.08, 7.07, 35.24], [-7.27, 2.32, 35.24], [-8.09, 3.52, 33.25], [-7.29, 5.87, 33.25], [-8.06, 7.07, 31.2], [-7.29, 2.34, 31.28], [-8.02, 3.57, 29.24], [-7.32, 5.93, 29.15], [-8.34, 0.31, 27.36], [-7.25, 2.45, 27.29]], "relaxed_positions_A": [[-1.24, 6.56, 6.63], [-1.22, 5.93, 7.92], [-9.77, 4.97, 8.2], [-2.44, 4.96, 8.22], [-1.22, 2.23, 8.33], [-1.22, 6.87, 9.21], [-3.66, 4.91, 9.21], [-1.22, 1.34, 9.46], [-3.67, 3.37, 9.56], [-3.67, 5.88, 10.29], [-4.88, 1.43, 10.46], [-2.45, 1.43, 10.45], [-3.67, 2.37, 10.77], [-1.22, 4.16, 11.12], [-3.67, 2.89, 12.13], [-1.22, 4.65, 12.49], [-0.01, 5.58, 12.84], [-2.44, 5.58, 12.84], [-1.22, 1.13, 12.92], [-1.22, 3.62, 13.67], [-3.67, 5.63, 13.82], [-1.22, 2.08, 14.0], [-3.67, 0.07, 14.15], [-3.67, 4.67, 14.9], [-4.88, 2.03, 14.98], [-2.45, 2.03, 14.98], [-3.67, 1.11, 15.32], [-1.22, 6.48, 15.65], [-3.67, 0.62, 16.69], [-1.22, 5.99, 17.02], [-0.01, 5.06, 17.36], [-2.44, 5.06, 17.36], [-1.22, 2.42, 17.45], [-1.22, 7.03, 18.19], [-3.67, 5.02, 18.34], [-1.22, 1.47, 18.53], [-3.67, 3.48, 18.68], [-3.67, 5.97, 19.42], [-4.88, 1.51, 19.51], [-2.45, 1.51, 19.51], [-3.67, 2.45, 19.85], [-1.21, 4.07, 20.38], [-3.68, 2.94, 21.22], [-1.16, 4.58, 21.74], [0.0, 5.59, 22.0], [-2.41, 5.52, 22.08], [-1.23, 1.09, 22.26], [-1.12, 3.57, 22.97], [-3.62, 5.48, 23.07], [-1.1, 2.02, 23.35], [-3.55, 6.96, 23.68], [-3.59, 4.44, 24.06], [-4.64, 2.06, 23.55], [-2.34, 1.94, 24.41], [-3.72, 1.21, 24.43], [-4.32, 1.1, 25.79], [-6.12, 6.56, 6.63], [-6.11, 5.93, 7.92], [-4.88, 4.97, 8.2], [-7.32, 4.96, 8.22], [-6.11, 2.23, 8.33], [-6.11, 6.87, 9.21], [-8.55, 4.91, 9.21], [-6.11, 1.34, 9.46], [-8.56, 3.37, 9.56], [-8.56, 5.88, 10.29], [-9.77, 1.43, 10.46], [-7.34, 1.43, 10.45], [-8.55, 2.37, 10.77], [-6.11, 4.16, 11.12], [-8.55, 2.89, 12.13], [-6.11, 4.65, 12.49], [-4.89, 5.58, 12.84], [-7.32, 5.58, 12.84], [-6.11, 1.13, 12.92], [-6.11, 3.62, 13.67], [-8.55, 5.63, 13.82], [-6.11, 2.08, 14.0], [-8.55, 0.07, 14.15], [-8.55, 4.67, 14.9], [-9.77, 2.03, 14.98], [-7.34, 2.03, 14.98], [-8.55, 1.11, 15.32], [-6.11, 6.48, 15.65], [-8.55, 0.62, 16.69], [-6.11, 5.99, 17.02], [-4.89, 5.06, 17.36], [-7.32, 5.06, 17.36], [-6.11, 2.42, 17.45], [-6.11, 7.03, 18.19], [-8.55, 5.02, 18.34], [-6.11, 1.47, 18.53], [-8.55, 3.48, 18.68], [-8.55, 5.97, 19.42], [-9.77, 1.51, 19.51], [-7.34, 1.51, 19.51], [-8.55, 2.44, 19.86], [-6.02, 4.31, 20.21], [-8.54, 2.93, 21.22], [-6.11, 4.72, 21.6], [-4.88, 5.59, 22.14], [-7.3, 5.66, 21.92], [-6.21, 1.1, 21.81], [-6.23, 3.59, 22.69], [-8.51, 5.73, 22.97], [-6.1, 2.04, 22.91], [-8.52, 0.17, 23.26], [-8.46, 4.69, 23.97], [-9.68, 1.94, 24.38], [-7.01, 1.82, 24.17], [-8.33, 1.05, 24.77], [-8.24, -0.31, 25.5], [-2.43, 1.11, 48.38], [-1.48, 3.25, 49.06], [-2.18, 4.31, 46.95], [-1.37, 6.65, 46.84], [-2.19, 0.79, 44.85], [-1.4, 3.15, 44.89], [-2.18, 4.32, 42.88], [-1.37, 6.67, 42.88], [-2.19, 0.77, 40.89], [-1.39, 3.12, 40.89], [-2.18, 4.32, 38.9], [-1.37, 6.67, 38.9], [-2.19, 0.77, 36.92], [-1.39, 3.12, 36.92], [-2.18, 4.32, 34.93], [-1.37, 6.67, 34.93], [-2.19, 0.77, 32.94], [-1.39, 3.12, 32.94], [-2.19, 4.31, 30.96], [-1.39, 6.67, 30.95], [-2.2, 0.7, 28.92], [-1.43, 3.08, 28.93], [-2.49, 4.64, 27.39], [-1.45, -0.36, 26.84], [-5.69, 5.84, 48.38], [-4.74, 0.88, 49.06], [-5.44, 1.95, 46.95], [-4.63, 4.29, 46.84], [-5.45, 5.52, 44.85], [-4.66, 0.78, 44.89], [-5.44, 1.96, 42.88], [-4.63, 4.3, 42.88], [-5.45, 5.5, 40.89], [-4.65, 0.75, 40.89], [-5.44, 1.96, 38.9], [-4.63, 4.3, 38.9], [-5.45, 5.5, 36.92], [-4.65, 0.75, 36.92], [-5.44, 1.96, 34.93], [-4.63, 4.3, 34.93], [-5.45, 5.5, 32.94], [-4.65, 0.75, 32.94], [-5.46, 1.95, 30.96], [-4.64, 4.29, 30.97], [-5.42, 5.41, 28.94], [-4.65, 0.7, 29.03], [-5.29, 2.05, 27.12], [-4.8, 4.42, 26.81], [-8.94, 3.48, 48.38], [-8.0, 5.61, 49.06], [-8.7, 6.68, 46.95], [-7.89, 1.92, 46.84], [-8.71, 3.15, 44.85], [-7.92, 5.51, 44.89], [-8.7, 6.69, 42.88], [-7.89, 1.94, 42.88], [-8.71, 3.13, 40.89], [-7.91, 5.48, 40.89], [-8.7, 6.69, 38.9], [-7.89, 1.94, 38.9], [-8.71, 3.13, 36.92], [-7.91, 5.48, 36.92], [-8.7, 6.69, 34.93], [-7.89, 1.94, 34.93], [-8.71, 3.13, 32.94], [-7.91, 5.48, 32.94], [-8.71, 6.7, 30.97], [-7.92, 1.96, 30.89], [-8.77, 3.25, 28.92], [-7.87, 5.49, 29.01], [-8.83, -0.3, 27.23], [-7.83, 1.94, 27.02]], "largest_force_eV_per_A": 0.043}, "run_times": ["structure search with the learned potential PET-MAD and D3 (184 atoms): 600 s on 16 vCPUs (AMD EPYC).", "r²SCAN+rVV10 potentials and edges of a bulk crystal in our DFT code, 2 runs (4 to 28 atoms): 7 s each on 16 vCPUs (AMD EPYC, Intel Xeon).", "HSE06 band edges of a bulk crystal in our DFT code (28 atoms): 6 s on 60 vCPUs (AMD EPYC).", "HSE06 band edges of a bulk crystal in our DFT code (4 atoms): 9 s on 16 vCPUs (AMD EPYC).", "r²SCAN+rVV10 relaxation of a slab in our DFT code, 7 runs (72 to 184 atoms): 27 to 908 s each on 16 vCPUs (AMD EPYC, Intel Xeon).", "r²SCAN+rVV10 single point of a slab in our DFT code, 5 runs (72 to 184 atoms): 36 to 211 s each on 16 vCPUs (AMD EPYC, Intel Xeon)."]}